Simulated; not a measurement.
{"property": "cleavage with guests", "host": "Ir", "host_structure": "fcc", "plane": "(1 1 1)", "guest": "H between sites", "coverage": "15.63 per nm², which is 1 in 1 of the plane's own cells", "series": ["The cleavage of fcc Ir on (1 1 1), with guests between sites, 1 in 1 cell", "The cleavage of fcc Ir on (1 1 1), with H between sites"], "definition": "The guests lie in an ordered sheet at the cut. The work of separation is the energy to part the crystal at a cut, per unit area, and so is the sum of the two new faces' energies. The rigid one moves the two sides apart with no atom relaxed, and the traction is its slope with the opening. The relaxed work's change for each guest is the guest's energy on the new face less that in the crystal, which is the segregation energy in Rice and Wang's theory of embrittlement. A negative one weakens the crystal. The number of guests is fixed, as in a fast fracture, and every cell is neutral. The relaxed work takes them from their lowest form in the crystal to their lowest on a face, and the rigid one parts the crystal as it has relaxed around them. The rigid values are those of one cut. The cut one layer further along, or one that leaves the guests on the other half, can be weaker. Other defects of the same atoms in the crystal, such as a guest on a host atom's site, with that atom pushed out, weren't searched, and may be lower. The z axis is the plane's normal, so a slab's upper face is (1 1 1).", "method": "r²SCAN in VASP 6.6.1 (a patched build), on 7 sites that are 15.5 Å thick, in a cell of 2.72 × 2.72 Å at 60°, with about 12.5 Å of vacuum once they're apart. The learned potential PET-MAD ranked the plane's cuts, of which r²SCAN's lowest was taken, and searched the clean faces for a reconstruction in this cell. It then relaxed the guest from a grid over the faces and from just under them, and from the crystal's empty spheres near the cut, in 142 relaxations. r²SCAN relaxed the lowest forms, and every value and structure here is DFT's. In the crystal the plane's lattice and the cell's lean were held, and its height relaxed on the coarser mesh, so the traction at no opening isn't quite zero. The guest was given no moment of its own in its relaxations. In the guest's relaxations, the host's own atoms were given moments only on a face whose clean form has some. Proposed forms in which a layer peels off, or a whole dense plane of a clean face slides onto other sites, were left out, since in a metastable crystal they begin another phase. The slab's middle, with 1 of its atoms, was held as in the crystal. The rest was relaxed on 100 k-points, and the energy is on 289 k-points, with Methfessel–Paxton smearing of 0.16 eV and, where its faces differ, a dipole correction. A relaxation had that only if the slab has a gap and its two vacuum levels differ by over 1 eV. The closed cell has the same points in the plane, and its cut was opened by lengthening its third vector, with fewer points along that as it opens, which can move the curve's tail by up to 3% of the work. All values are from plane waves to 600 eV and the PAW datasets Ir_sv_GW and H_GW. Stresses were corrected for the basis's Pulay stress. Moments, parallel on each face, were tried on any d elements among the atoms that lose bonds. A magnetic state is given if it's over 4 meV lower, so where moments are just setting in, a traction can be too high by a few per cent of the peak. PBEsol, RPBE and r²SCAN+rVV10 repeated the key energies, and the traction at r²SCAN's peak, as single points on its structures, strained to their own lattices, but for r²SCAN+rVV10, which is on r²SCAN's. The other functionals had the starting moments of r²SCAN's magnetic states, and tried no others. Bader's charges are from critic2. Neighbours are listed out to 3.32 Å, or to 1.22 times the nearest one's distance if that is more, and gaps are those on the k-mesh. There is no spin–orbit coupling, zero-point motion or temperature.", "known_errors": "On the cases calculated so far, the main method passed its check against published measurements, most of them taken from abstracts or at second hand: against hydrogen's measured heats of adsorption on metals, less those of solution, the sign was right in 16 of 16. The size was off by 27% (0.19 eV) at the median of 16, and typically 1.3 times the measured one, and the order was right in 96% of the pairs whose measurements differ by over 30%. In a few tests, a finer k-mesh, a thicker slab or single points in a second code, our DFT code, moved a guest's change in the relaxed work by about 0.01 eV, or under 1% of its cell's work. A harder search of 9 random cases moved none by over 0.01 eV. Those forms are included, but a face, or a guest on a site, may have a lower one too. The changes in the rigid work and the traction depend far more on the guest's form, and on how it lies to the cut: with N in AlN, two equally low forms give the first as 0.0 and −1.0 eV. ", "change_in_the_relaxed_work_eV_per_guest": {"r2SCAN": -1.51, "PBEsol": -1.37, "RPBE": -1.37, "r2SCAN+rVV10": -1.53}, "agreement_on_that_change": "The methods agree on the sign. They span 0.16 eV, or 11% of their mean size.", "change_in_the_relaxed_work_percent": {"r2SCAN": -74.9, "PBEsol": -64.7, "RPBE": -80.4, "r2SCAN+rVV10": -64.8}, "change_in_the_rigid_work_eV_per_guest": {"r2SCAN": -1.31, "PBEsol": -1.26, "RPBE": -1.18, "r2SCAN+rVV10": -1.33}, "change_in_the_peak_traction_percent": {"r2SCAN": -56.7, "PBEsol": -52.0, "RPBE": -54.3, "r2SCAN+rVV10": -54.0}, "agreement_on_the_traction's_change": "The methods agree on the sign. They span 4.7 percentage points, or 9% of their mean size.", "relaxed_work_of_separation_J_per_m2": {"with_guests": {"r2SCAN": 1.269, "PBEsol": 1.893, "RPBE": 0.816, "r2SCAN+rVV10": 2.08}, "clean": {"r2SCAN": 5.06, "PBEsol": 5.36, "RPBE": 4.17, "r2SCAN+rVV10": 5.92}}, "peak_traction_GPa": {"with_guests": {"r2SCAN": 18.5, "PBEsol": 21.7, "RPBE": 17.2, "r2SCAN+rVV10": 20.9}, "clean": {"r2SCAN": 42.7, "PBEsol": 45.3, "RPBE": 37.6, "r2SCAN+rVV10": 45.3}}, "cut": {"bonds_broken_in_the_cell": "3 Ir–Ir of 2.72 Å", "outermost_atoms": "1 Ir on both faces", "gap_between_its_atomic_planes_ang": 2.22}, "perfect_crystal_r2SCAN": {"space_group": "Fm-3m (225)", "conventional_cell_to_which_the_indices_refer": {"a_ang": 3.843}, "atoms": [{"element": "Ir", "neighbours_ang": "12 Ir at 2.718", "bader_charge_e": 0.0}]}, "guest_in_the_crystal_r2SCAN": {"distance_from_the_cut's_middle_ang": 0.06, "neighbours_ang": "1 Ir at 1.772, 2 Ir at 1.861, 2 Ir at 2.275, 1 Ir at 2.385, 6 H at 2.718, 1 Ir at 2.937, 2 Ir at 3.245", "bader_charge_e": -0.03, "expansion_along_the_normal_ang": 0.37, "starts_on_the_coarser_mesh": [{"start": "one of the search's", "ended": "as the one given"}, {"start": "one of the search's", "energy_eV": 0.0}, {"start": "a shake of the best", "energy_eV": 0.0}], "structure": {"cell_ang": [[2.718, 0.0, 0.0], [1.359, 2.354, 0.0], [-1.359, 0.785, 15.898]], "atoms_ang": ["Ir 1.374 0.809 1.354", "Ir 2.733 1.578 3.581", "Ir 4.092 2.354 5.785", "Ir 5.450 3.133 8.010", "Ir 6.809 3.907 10.236", "Ir 8.168 4.690 12.441", "Ir 9.527 5.475 14.660", "H 6.809 3.475 0.121"]}}, "guest_on_a_face_r2SCAN": {"face": "upper", "height_over_the_host's_outermost_atom_ang": 1.58, "neighbours_ang": "1 Ir at 1.583, 6 H at 2.718, 2 Ir at 3.122, 2 Ir at 3.145, 2 Ir at 3.168", "bader_charge_e": -0.03, "work_function_eV": 5.55, "starts_on_the_coarser_mesh": [{"start": "one of the search's", "ended": "as the one given"}, {"start": "one of the search's", "energy_eV": 0.15, "face": "upper", "height_over_the_host's_outermost_atom_ang": 1.04, "neighbours_ang": "3 Ir at 1.881, 6 H at 2.718, 3 Ir at 3.305"}, {"start": "a shake of the best", "energy_eV": 0.0}], "structure": {"cell_ang": [[2.718, 0.0, 0.0], [1.359, 2.354, 0.0], [0.0, 0.0, 25.8]], "atoms_ang": ["Ir 1.359 0.785 6.298", "Ir 2.718 1.570 8.460", "Ir 4.077 2.355 10.674", "Ir 5.436 3.139 12.907", "Ir 6.796 3.923 15.123", "Ir 8.152 4.709 17.364", "Ir 9.507 5.496 19.543", "H 1.327 0.804 21.126"]}}, "clean_slab_r2SCAN": {"work_function_eV": 5.52, "largest_move_from_the_crystal's_sites_ang": 0.06}, "rigid_opening_with_guests_r2SCAN": {"columns": ["opening_ang", "energy_J_per_m2", "traction_GPa"], "rows": ["0 | 0.0 | 1.93", "0.25 | 0.304 | 18.1", "0.32 | 0.433 | 18.5", "0.45 | 0.668 | 17.2", "0.65 | 0.972 | 13.2", "0.9 | 1.237 | 8.42", "1.4 | 1.518 | 3.7", "2.2 | 1.718 | 1.68", "apart | 1.862 | –"]}, "rigid_opening_clean_r2SCAN": {"columns": ["opening_ang", "energy_J_per_m2", "traction_GPa"], "rows": ["0 | 0.0 | 0.4", "0.25 | 0.571 | 37.6", "0.45 | 1.403 | 42.7", "0.65 | 2.223 | 38.4", "0.9 | 3.076 | 29.7", "1.4 | 4.166 | 15.0", "2.2 | 4.856 | 4.29", "apart | 5.131 | –"]}, "run_times": ["r²SCAN relaxation of the crystal, in VASP (1 atoms): 229 s on 16 vCPUs (AMD EPYC).", "a search of cuts and their faces on the learned potential PET-MAD (7 atoms): 72 s on 16 vCPUs (Intel Xeon).", "r²SCAN relaxation of a slab, in VASP, 4 runs (7 to 8 atoms): 109 to 256 s each on 16 vCPUs (AMD EPYC, Intel Xeon).", "r²SCAN trial of moments, in VASP, 2 runs (7 atoms): 237 to 312 s each on 16 vCPUs (AMD EPYC, Intel Xeon).", "r²SCAN relaxation of a slab, from a shake, in VASP, 3 runs (7 to 8 atoms): 424 to 531 s each on 16 vCPUs (AMD EPYC, Intel Xeon).", "a search of faces in a wider cell on the learned potential PET-MAD (7 atoms): 82 s on 16 vCPUs (AMD EPYC).", "a search of a guest's sites on the learned potential PET-MAD (7 atoms): 35 s on 16 vCPUs (Intel Xeon).", "r²SCAN single point of the closed cell, in VASP, 3 runs (7 to 8 atoms): 211 to 503 s each on 16 vCPUs (AMD EPYC, Intel Xeon).", "r²SCAN single point of a slab, in VASP, 4 runs (7 to 8 atoms): 214 to 810 s each on 16 vCPUs (AMD EPYC).", "r²SCAN single point of a partly opened cut, in VASP, 13 runs (7 to 8 atoms): 180 to 543 s each on 16 vCPUs (AMD EPYC, Intel Xeon).", "PBEsol relaxation of the crystal, in VASP (1 atoms): 30 s on 16 vCPUs (AMD EPYC).", "PBEsol single point of the closed cell, in VASP, 2 runs (7 to 8 atoms): 70 to 175 s each on 16 vCPUs (Intel Xeon).", "PBEsol single point of a slab, in VASP, 4 runs (7 to 8 atoms): 79 to 213 s each on 16 vCPUs (AMD EPYC, Intel Xeon).", "PBEsol single point of a partly opened cut, in VASP, 2 runs (7 to 8 atoms): 98 to 150 s each on 16 vCPUs (AMD EPYC, Intel Xeon).", "RPBE relaxation of the crystal, in VASP (1 atoms): 33 s on 16 vCPUs (AMD EPYC).", "RPBE single point of the closed cell, in VASP, 2 runs (7 to 8 atoms): 117 to 169 s each on 16 vCPUs (AMD EPYC).", "RPBE single point of a slab, in VASP, 4 runs (7 to 8 atoms): 80 to 287 s each on 16 vCPUs (AMD EPYC, Intel Xeon).", "RPBE single point of a partly opened cut, in VASP, 2 runs (7 to 8 atoms): 87 to 202 s each on 16 vCPUs (AMD EPYC).", "r²SCAN+rVV10 single point of the closed cell, in VASP, 2 runs (7 to 8 atoms): 180 to 758 s each on 16 vCPUs (Intel Xeon).", "r²SCAN+rVV10 single point of a slab, in VASP, 4 runs (7 to 8 atoms): 258 to 859 s each on 16 vCPUs (AMD EPYC, Intel Xeon).", "r²SCAN+rVV10 single point of a partly opened cut, in VASP, 2 runs (7 to 8 atoms): 467 to 514 s each on 16 vCPUs (AMD EPYC).", "a search of a guest's sites under the faces on the learned potential PET-MAD (7 atoms): 28 s on 16 vCPUs (AMD EPYC).", "a search of a guest's sites in the crystal on the learned potential PET-MAD (7 atoms): 42 s on 16 vCPUs (Intel Xeon).", "r²SCAN relaxation of the crystal with its guest, in VASP, 2 runs (8 atoms): 1,123 to 1,172 s each on 16 vCPUs (AMD EPYC, Intel Xeon).", "r²SCAN relaxation of the crystal with its guest, from a shake, in VASP (8 atoms): 1,898 s on 16 vCPUs (AMD EPYC)."]}